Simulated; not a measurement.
{"property": "nucleation of a metal on a surface: a small cluster, flat against heaped", "metal": "Nb", "atoms": 5, "substrate": "bare TiN(100)", "series": ["Nb clusters on bare TiN(100), by the number of atoms", "Clusters of 5 atoms on bare TiN(100), by the metal", "Clusters of 5 Nb atoms, by the substrate"], "slab": "The slab was cut from the bulk crystal, with 4 atomic layers. The lowest 2 are held at the bulk's places. Its cell has 104 atoms. ", "method": "Plane-wave PAW DFT, with a dipole correction, a 3×3 k-mesh and 0.15 eV of Gaussian smearing, from which the energies are extrapolated to none. r²SCAN+rVV10 (cutoff 510 eV) chose the structures. RPBE (510 eV) and PBEsol (510 eV) relaxed those again wherever they give a value, with no wider search. All are on r²SCAN+rVV10's lattice. In the DFT code each final energy had a search for lower electronic states with collinear spins, which doesn't try every magnetic order. There is no spin–orbit, zero-point or thermal term, and no vibrations were calculated. The free atom is in each method's lowest state, which needn't be the real atom's.", "search": "The learned potentials PET-MAD-S v1.6.0 and PET-OMat-S v1.0.0 (with D3) and a third one relaxed 470 random, grown and altered starts, and any that split or came within 4.3 Å of its periodic image was dropped. r²SCAN+rVV10 at 450 eV on a 2×2 k-mesh shifted off Γ began to relax 19 of their low structures, and went on with 4, of which 3 had the full settings. A potential also chose some of the relaxations' steps, but every structure here ends on DFT's own forces (at most 0.06 eV/Å, or 0.08 in the other relaxed methods).", "definitions": "A cluster is heaped if an atom sits on top of others, or stands over 1.2 Å above one and clearly further from the slab, so an upright one counts. Any other is called flat, and can be tilted, puckered or even three-dimensional. Either may be a saddle. One under which a bond of the slab has parted counts apart, as reacted. Reactions, alloying and defects weren't searched for. But for their difference, the energies are of the lower of flat and heaped, and a positive binding is a gain.", "known_errors": "This method missed our own marks against measurements. In r²SCAN+rVV10, dimers' binding on metals had a median error of 47% (0.09 eV; always guessing the measured median gives 34%), too strong in 6 of 14, with the right sign in 10 of 11 changes over 0.1 eV. Lone atoms' binding, nearly all on metals, had a median error of 26% (0.53 eV; always guessing the measured median gives 15%), too strong in 21 of 26, with the right sign in 48 of 62 changes over 0.1 eV. Whether the flat cluster of six is the lower gave the observed wetting in 50 of 59 pairs, and wrongly said 'wets' in 9 and 'does not wet' in 0, while guessing that metals alone are wetted gets 50. No nitride, silica or passivated face was among these. A search of twice the effort from another seed, on 25 random pairs of this sort, ended over 0.1 eV lower for 8 of 129 structures and as much higher for 1 (by at most 1.2 eV, or 11% of that one's binding against free atoms). It found 6 forms that the first hadn't, and missed 3. With a denser mesh (and a metal one layer thicker) or a wider sheet, the binding per atom of 12 clusters of four against free atoms moved by at most 0.09 eV (2%). Heaped less flat moved by at most 0.11 eV (10% of its mean size), but for one case whose new search missed the lowest heap, by 2.0 eV.", "doubts": ["Some of these results are doubtful; see the notes after them."], "energies_eV": {"heaped less flat, for the whole cluster (positive if flat is lower)": {"r²SCAN+rVV10": 0.28, "RPBE": -0.13, "PBEsol": 0.29}, "binding per atom, against lone adatoms": {"r²SCAN+rVV10": 1.96, "RPBE": 1.97, "PBEsol": 2.14}, "binding of the last atom, against a lone adatom": {"r²SCAN+rVV10": 1.72, "RPBE": 1.71, "PBEsol": 1.74}, "energy per atom over the bulk metal": {"r²SCAN+rVV10": 1.56, "RPBE": 1.58, "PBEsol": 1.59}, "binding per atom, against free atoms": {"r²SCAN+rVV10": 5.2, "RPBE": 4.81, "PBEsol": 6.11}, "binding against two clusters, of 3 and 2 atoms": {"r²SCAN+rVV10": 2.87, "RPBE": 2.61, "PBEsol": 2.73}}, "agreement_on_the_sign": {"heaped less flat, for the whole cluster (positive if flat is lower)": "the methods disagree", "binding per atom, against lone adatoms": "all 3 methods agree"}, "structures_in_r²SCAN+rVV10": {"surface_cell_ang": [[10.77, 0.0], [0.0, 10.77]], "flat": {"shape": "planar", "raised_atoms": 0, "distances_between_neighbours_ang": [2.48, 2.55, 2.59, 2.63, 2.71, 3.09], "each_atom's_nearest_in_the_slab_ang": ["N 2.03", "N 2.02", "N 2.05", "N 2.13", "N 2.15"], "heights_over_the_clean_slab's_highest_atom_but_H_ang": [1.91, 1.97, 1.97, 2.08, 2.08], "largest_move_of_a_slab_atom_but_H_ang": 0.15, "bader_charge_e": 0.84, "atoms'_Hirshfeld_moments_muB": [0.4, 1.0, 0.5, 0.4, 0.6], "moment_of_the_cell_muB": 3.2, "work_function_eV": 3.46, "binding_within_the_cluster_lifted_off_and_frozen_eV": 11.89, "binding_of_that_frozen_cluster_to_the_slab_eV": 14.13, "distance_to_its_periodic_image_ang": 4.6, "atoms_from_its_middle_ang": ["Nb -1.24 -0.58 -0.09", "Nb -3.40 0.85 -0.04", "Nb 2.85 0.14 -0.03", "Nb 0.58 1.31 0.08", "Nb 1.21 -1.71 0.08"], "nearest_slab_atoms_ang": ["N -3.65 0.98 -2.03", "N -1.20 -0.67 -2.12", "N 2.99 0.17 -2.07", "N 0.49 1.84 -1.98", "N 1.30 -2.33 -1.98", "Ti 0.89 -0.25 -2.11", "Ti -1.59 1.51 -2.06", "Ti -3.32 -1.18 -2.08", "Ti 3.45 -1.98 -2.06", "Ti 2.60 2.33 -2.06", "Ti -0.81 -2.84 -2.08", "Ti 5.05 0.60 -2.07", "Ti -4.09 3.13 -2.10"]}, "heaped": {"shape": "three-dimensional", "raised_atoms": 1, "distances_between_neighbours_ang": [2.59, 2.59, 2.59, 2.59, 2.59, 2.59, 2.97, 2.97, 3.15], "each_atom's_nearest_in_the_slab_ang": ["N 2.14", "N 2.04", "N 2.14", "N 2.04", "Ti 4.23"], "heights_over_the_clean_slab's_highest_atom_but_H_ang": [2.08, 1.99, 2.08, 1.99, 4.14], "largest_move_of_a_slab_atom_but_H_ang": 0.15, "bader_charge_e": 0.86, "atoms'_Hirshfeld_moments_muB": [-0.1, 0.2, -0.1, 0.2, 1.6], "moment_of_the_cell_muB": 2.9, "work_function_eV": 3.21, "binding_within_the_cluster_lifted_off_and_frozen_eV": 15.55, "binding_of_that_frozen_cluster_to_the_slab_eV": 10.19, "distance_to_its_periodic_image_ang": 6.8, "atoms_from_its_middle_ang": ["Nb -0.31 1.55 -0.37", "Nb 2.01 0.40 -0.47", "Nb 0.31 -1.55 -0.37", "Nb -2.01 -0.40 -0.47", "Nb 0.00 0.00 1.68"], "nearest_slab_atoms_ang": ["N -2.11 -0.42 -2.50", "N 2.11 0.42 -2.50", "N -0.41 2.09 -2.44", "N 0.41 -2.09 -2.44", "Ti 0.00 0.00 -2.55", "Ti -2.58 1.73 -2.54", "Ti 2.58 -1.73 -2.54", "Ti 1.72 2.59 -2.53", "Ti -1.72 -2.60 -2.53", "Ti -4.21 -0.86 -2.58", "Ti 4.21 0.86 -2.58"]}}, "lone_adatom": {"binding_against_the_free_atom_eV": {"r²SCAN+rVV10": 3.24, "RPBE": 2.84, "PBEsol": 3.98}, "in_r²SCAN+rVV10": {"each_atom's_nearest_in_the_slab_ang": ["N 1.93"], "heights_over_the_clean_slab's_highest_atom_but_H_ang": [1.84], "largest_move_of_a_slab_atom_but_H_ang": 0.11, "bader_charge_e": 0.11, "atoms'_Hirshfeld_moments_muB": [0.0], "moment_of_the_cell_muB": 0.0, "work_function_eV": 2.67}}, "free_atom's_unpaired_electrons": {"r²SCAN+rVV10": 5.0, "RPBE": 5.0, "PBEsol": 5.0}, "bulk_metal_cohesive_energy_eV": {"r²SCAN+rVV10": 6.76, "RPBE": 6.39, "PBEsol": 7.7}, "clean_slab_in_r²SCAN+rVV10": {"work_function_eV": 2.77}, "other_runs": "Those of the lone adatom, the clean slab and the other references are in this pair's record of two atoms, and each smaller cluster's in its own.", "notes_on_the_results": {"doubts": ["The program questioned the state or energy of the free atom in PBEsol (fractionally_occupied_shell)."]}, "run_times": ["relaxations with a learned potential, and not DFT, 5 runs (109 atoms): 1 to 16 s each on one shared H100.", "search for a cluster's structures on the learned potential PET-MAD-S v1.6.0 (109 atoms): 524 s on 8 vCPUs (AMD EPYC).", "search for a cluster's structures on the learned potential PET-OMat-S v1.0.0 (109 atoms): 371 s on 8 vCPUs (AMD EPYC).", "r²SCAN+rVV10 points of a first look at a cluster, in the DFT code, 8 runs (109 atoms): 78 to 205 s each on 8 vCPUs (AMD EPYC, AMD EPYC 9755, Intel Xeon).", "r²SCAN+rVV10 points of a first look at a cluster (first steps chosen on PET-MAD-S v1.6.0, corrected to them), in the DFT code, 6 runs (109 atoms): 140 to 266 s each on 8 vCPUs (AMD EPYC, AMD EPYC 9755).", "r²SCAN+rVV10 points of a first look at a cluster (first steps chosen on PET-OMat-S v1.0.0, corrected to them), in the DFT code, 5 runs (109 atoms): 88 to 612 s each on 8 vCPUs (AMD EPYC, AMD EPYC 9755, Intel Xeon).", "r²SCAN+rVV10 points that relax a cluster (first steps chosen on PET-OMat-S v1.0.0, corrected to them), in the DFT code, 2 runs (109 atoms): 115 to 224 s each on 8 vCPUs (AMD EPYC 9755, Intel Xeon).", "r²SCAN+rVV10 points that relax a cluster, with the search for lower states (first steps chosen on PET-OMat-S v1.0.0, corrected to them), in the DFT code, 2 runs (109 atoms): 1,697 to 2,203 s each on 32 vCPUs (AMD EPYC 9755, Intel Xeon).", "r²SCAN+rVV10 points that relax a cluster, with the search for lower states (first steps chosen on PET-MAD-S v1.6.0, corrected to them), in the DFT code (109 atoms): 4,442 s on 32 vCPUs (Intel Xeon).", "RPBE points that relax a cluster, with the search for lower states (first steps chosen on PET-OMat-S v1.0.0, corrected to them), in the DFT code, 2 runs (109 atoms): 465 to 703 s each on 32 vCPUs (AMD EPYC, Intel Xeon).", "PBEsol points that relax a cluster, with the search for lower states (first steps chosen on PET-OMat-S v1.0.0, corrected to them), in the DFT code, 2 runs (109 atoms): 372 to 676 s each on 32 vCPUs (AMD EPYC, Intel Xeon).", "r²SCAN+rVV10 single points of a cluster lifted off its slab, with the search for lower states, in the DFT code, 2 runs (5 atoms): 483 to 592 s each on 8 vCPUs (AMD EPYC 9755)."]}